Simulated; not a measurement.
{"formula": "Y3AuIn3", "space_group": "C2/m", "property": "Bader charges", "method": {"name": "r²SCAN, with Bader's analysis of the density", "program": "our DFT code", "known_error": "In our tests on over 100 crystals, our DFT code's and VASP's mean charges of an element differed by 0.01 e in the median, and by about 0.3 e at most, in perchlorates, where our DFT code's match a calculation with all the electrons."}, "notes": ["Sites are numbered by element in the order of the structure's list, and are given only where an element's atoms differ by 0.05 e or more.", "A Bader charge is not an oxidation state: in a salt it's usually smaller, and in an alloy it also counts how the atoms share the space.", "Our own script averages the atoms' charges, and gives any maximum of the density on a bond between two like atoms of a non-metal or metalloid to those atoms.", "Electrons between the atoms, as in an electride, count as an atom's unless the density has a maximum there.", "The values leave out spin–orbit coupling."], "values": {"mean_charges_e": {"Y": 1.62, "Au": -1.65, "In": -1.07}, "charges_of_unlike_sites_e": {"Y1": 1.65, "Y2": 1.57, "Y3": 1.65, "In1": -0.28, "In2": -1.56, "In3": -1.38}, "mean_basin_volumes_Å3": {"Y": 18.2, "Au": 30.3, "In": 32.5}}, "structure": {"cell": {"a": 11.149, "b": 4.585, "c": 15.104, "beta": 108.99}, "sites": [["Y", "4i", 0.029, 0, 0.3798], ["Y", "4i", 0.1015, 0, 0.9233], ["Y", "4i", 0.2327, 0, 0.2328], ["Au", "4i", 0.2554, 0, 0.6213], ["In", "4i", 0.3597, 0, 0.4637], ["In", "4i", 0.3823, 0, 0.9239], ["In", "4i", 0.4842, 0, 0.7702]], "relaxed_in": "r²SCAN", "starting_structure": "a guess, made by putting other elements into a known structure and scaling its cell"}, "ground_state": {"method": "r²SCAN", "program": "our DFT code", "energy_above_hull_meV_per_atom": 43, "magnetic_order": "none"}, "run_times": {"this_property": ["Our DFT code, r²SCAN single point with Bader charges (14 atoms, 288 k-points): 33 s on 16 vCPUs (Intel Xeon)."]}}